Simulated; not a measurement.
{"material": "P6₃/mmc Ti₂AlN(0001) on P3₁21 BaZnO₂(0001)", "family": "metals on semiconductors and insulators", "design": {"substrate": "BaZnO2", "film": "Ti2AlN", "fit": 1}, "method": "One abrupt interface between two stoichiometric slabs in vacuum, at 0 K, with the film strained to the substrate. Indices are on the axes of each space group's standard setting. Each crystal was relaxed beforehand in r²SCAN+rVV10 in VASP. The learned potential PET-MAD ranked its faces and endings, and with D3 chose the arrangement, and but for magnetic metals and some other magnets set the film's thinning and inner displacements and each slab's far face, which DFT holds as they are. r²SCAN+rVV10 in our DFT code (PAW, 480 eV, dipole correction) relaxed up to 6 Å on each side of the interface, and the same atoms of each slab alone, for up to three pairs of endings. The values are those of the pair with the highest work of separation less the cost of its two cuts, which is the potential's less what the bare slabs gain in DFT. Band edges are those of the unstrained bulk crystals in HSE06, plus any spin–orbit shift from r²SCAN in VASP, lined up by the atoms' potentials in each slab's middle, and followed to the interface along any field there.", "check_against_measurements": {"summary": "The barriers were compared with published measurements on 249 pairs, whatever face was measured and with a pair's two barriers related by its measured gap, and were 0.45 eV off for electrons and 0.53 for holes (root mean square), with the largest misses on wide gaps. Their differences between two substrates under one metal beat predicting none, though for electrons only narrowly without the gaps of over 5 eV, but those between two metals on one substrate didn't: they were 0.44 eV off against 0.38, though 70% of those measured at 0.2 eV or more had the right sign. The works were compared with those of 62 pairs, mostly from liquid drops on ceramics or glass and then raised by 28% (the median by which the solid metals' calculated surface energies exceed their liquids' measured surface tensions), and were 0.76 J/m² too high on average, most of all on nitrides, SiC and diamond, and their differences were worse than predicting none (1.04 against 0.54 J/m²). The dipole is unchecked. Where two metals' barriers were calculated to differ by 0.65 eV or more, the measured difference was typically a third of that, so a ranking of metals is the calculation's, and may not hold in real contacts. The 25 electron barriers that were calculated at 0.6 eV or less, with 1.5 eV or more for holes, were 0.5 eV too low on average. About a fifth of the library was added after this comparison: most of its magnets, ordered alloys and semimetals, every crystal of over 24 atoms, and those with Pr, Nd or a noble gas. Eleven electron barriers with those metals, seven of them Cr's, were then 0.77 eV off, or 0.43 without Cr on BN, which was 2.2 eV too low. Three more were stopped unfinished.", "properties": {"electron barrier": {"bar": "missed, with an error in a change of substrate of 0.63 eV, against a bar of 0.40 and 1.31 for predicting no change", "least_change_taken_as_resolved": "0.65 eV"}, "hole barrier": {"bar": "missed, with an error in a change of substrate of 0.80 eV, against a bar of 0.40 and 1.71 for predicting no change", "least_change_taken_as_resolved": "0.8 eV"}}, "failed": {"a barrier's change between two metals on one substrate": "an error of 0.44 eV, against a bar of 0.40 and 0.38 for predicting no change", "work of separation": "an error in a change of 1.04 J/m², against a bar of 0.45 and 0.54 for predicting no change"}}, "warnings": ["Nothing tests how far the two crystals would react in time, or whether this interface could be grown. Other faces, endings or oxygen contents can give very different values."], "caution": "Some of these results are doubtful; see the notes after them.", "substrate": {"formula": "BaZnO2", "space_group": "P3_121", "lattice_lengths_A": [5.863, 5.863, 6.701], "face": "(0001)", "cells_in_the_ending": 2, "outer_planes_before_relaxing": "O, Zn₂ at 0.8 Å, Ba₂O₂ at 1.8 Å, O₂ at 2.2 Å", "on_the_relaxed_bare_face": "each element's outermost atom lies at a depth of 0.0 Å for O, 0.6 Å for Zn and 1.5 Å for Ba", "hse06_gap_eV": 3.98, "r2scan_rvv10_gap_without_spin_orbit_coupling_eV": 2.82, "spin_orbit_coupling_included": true, "bare_ionisation_energy_eV": 5.85, "bare_electron_affinity_eV": 1.87}, "film": {"formula": "Ti2AlN", "space_group": "P6_3/mmc", "lattice_lengths_A": [2.975, 2.975, 13.605], "face": "(0001)", "cells_in_the_ending": 1, "outer_planes_before_relaxing": "Ti, N at 1.2 Å, Ti at 2.3 Å", "on_the_relaxed_bare_face": "each element's outermost atom lies at a depth of 0.0 Å for Ti, 1.2 Å for N and 4.6 Å for Al", "note": "The lattice lengths are the unstrained crystal's, and the bare levels the strained film's.", "bare_work_function_eV": 4.88}, "fit": "8 cells of Ti₂AlN(0001) on 2 of BaZnO₂(0001), with [11-20] along [11-20], in 59.5 Å² and 136 atoms; the film is strained by −1.5% and −1.5% in the plane and +0.9% along its normal", "values": {"electron_barrier_eV": 0.51, "hole_barrier_eV": 3.47, "work_of_separation_J_per_m2": 3.38, "shortest_distance_across_A": 1.94, "interface_dipole_eV": 2.5}, "standard_errors": {}, "definitions": {"electron_barrier_eV": "The substrate's conduction edge less the Fermi level.", "hole_barrier_eV": "The Fermi level less the substrate's valence edge.", "work_of_separation_J_per_m2": "The energy to part the interface into two relaxed slabs, with the film still strained.", "shortest_distance_across_A": "The shortest distance between an atom of the substrate and one of the film.", "interface_dipole_eV": "How far joining raises the film's levels against the substrate's, from where a common vacuum level puts them."}, "search": ["the learned potential PET-MAD, with D3's dispersion, relaxed 96 placings of 6 pairs of endings, and has a work of separation of 3.84 J/m² for this one", "BaZnO₂(0001) is made neutral by a partly filled outer plane, and ends, before relaxing and in 2 cells of its face, in O, Zn₂ at 0.8 Å, Ba₂O₂ at 1.8 Å, O₂ at 2.2 Å", "Ti₂AlN ends, before relaxing and in one cell of its face, in Ti, N at 1.2 Å, Ti at 2.3 Å"], "other_endings": ["in the same DFT with BaZnO₂ ending in Ba₂O, O₂ at 0.6 Å, Zn₂ at 1.4 Å, Ba₂O₂ at 2.4 Å, which ranks 0.41 J/m² behind: electron barrier 0.69 eV, hole barrier 3.29 eV, dipole +3.81 eV and work of separation 2.97 J/m², with a bare ionisation energy of 4.36 eV for BaZnO₂ and Ti–O nearest across (its joined cell's furthest atom, of Zn, moved 3.17 Å; less sure, for a rearranged joined cell and the start of a reaction or of mixing)", "in the same DFT with BaZnO₂ ending in BaO₂, Zn₂ at 1.1 Å, Ba₂O₂ at 2.1 Å, O₂ at 2.5 Å, which ranks 0.63 J/m² behind: electron barrier 1.24 eV, hole barrier 2.74 eV, dipole +2.28 eV and work of separation 2.68 J/m², with a bare ionisation energy of 5.34 eV for BaZnO₂ and Ti–O nearest across (its joined cell's furthest atom, of O, moved 2.05 Å; less sure, for a rearranged joined cell and the start of a reaction or of mixing)"], "bonding": "shortest distance across 1.94 Å (Ti–O, the film's atom first); contacts within 1.17 times their covalent radii and 0.7 Å of both atoms' shortest: Ti–O 15.1 per nm² at 1.94–2.22 Å, Ti–Zn 5.0 per nm² at 2.55–2.86 Å", "structure": {"cell_A": [[5.863, 0.0, 0.0], [0.0, 10.155, 0.0], [0.0, 0.0, 46.08]], "symbols": "O Ba Ba O O Zn Zn O O Ba Ba O O Zn Zn O O Ba Ba O O Zn Zn O O Ba Ba O O Zn Zn O O Ba Ba O O Zn Zn O O Ba Ba O O Zn Zn O O Ba Ba O O Zn Zn O O Ba Ba O O Zn Zn O O Ba Ba O O Zn Zn O Al Ti N Ti Al Ti N Ti Al Ti N Ti Al Ti N Ti Al Ti N Ti Al Ti N Ti Al Ti N Ti Al Ti N Ti Al Ti N Ti Al Ti N Ti Al Ti N Ti Al Ti N Ti Al Ti N Ti Al Ti N Ti Al Ti N Ti Al Ti N Ti", "substrate_atoms": 72, "positions_from_the_learned_potential_A": [[0.48, 2.33, 6.74], [1.73, 0.1, 6.9], [5.31, 4.64, 6.67], [3.47, 3.7, 7.73], [0.63, 8.07, 7.28], [4.93, 8.24, 8.2], [1.76, 3.04, 7.99], [3.65, 9.53, 8.59], [0.68, 4.42, 8.89], [4.81, 1.91, 9.04], [1.96, 6.72, 9.11], [1.62, 1.46, 9.31], [4.55, 6.75, 9.42], [2.48, 10.13, 10.16], [5.26, 5.14, 10.2], [1.67, 8.64, 11.04], [4.51, 3.64, 11.13], [4.89, 8.45, 11.42], [1.89, 3.33, 11.29], [3.77, 0.65, 11.56], [0.81, 5.74, 11.59], [4.65, 2.1, 12.44], [1.72, 7.18, 12.44], [3.44, 7.22, 13.27], [0.51, 2.15, 13.27], [2.03, 0.0, 13.55], [4.96, 5.08, 13.55], [3.44, 2.93, 13.83], [0.51, 8.01, 13.83], [4.65, 8.05, 14.67], [1.72, 2.97, 14.67], [3.75, 9.52, 15.51], [0.82, 4.44, 15.51], [4.85, 1.76, 15.79], [1.92, 6.83, 15.79], [1.6, 1.51, 16.06], [4.54, 6.59, 16.06], [2.43, 0.0, 16.9], [5.36, 5.08, 16.9], [1.6, 8.64, 17.74], [4.54, 3.56, 17.74], [4.85, 8.4, 18.02], [1.92, 3.32, 18.02], [3.75, 0.63, 18.3], [0.82, 5.71, 18.3], [4.65, 2.1, 19.14], [1.72, 7.18, 19.14], [3.44, 7.22, 19.98], [0.51, 2.15, 19.98], [2.03, 0.0, 20.25], [4.96, 5.08, 20.25], [3.44, 2.93, 20.53], [0.51, 8.01, 20.53], [4.64, 8.0, 21.39], [1.73, 2.99, 21.37], [3.6, 9.26, 22.42], [0.97, 4.47, 22.36], [4.94, 1.39, 22.35], [1.85, 6.95, 22.45], [1.73, 1.51, 22.69], [4.55, 6.35, 22.72], [2.29, 0.05, 23.81], [5.18, 4.73, 23.39], [0.93, 8.77, 24.04], [4.75, 3.14, 24.23], [4.51, 8.02, 24.78], [2.08, 3.27, 24.67], [4.08, 9.52, 26.89], [1.1, 4.58, 26.82], [4.96, 2.3, 25.98], [1.32, 9.35, 25.91], [3.97, 6.26, 26.72], [1.07, 9.65, 39.41], [2.53, 0.34, 37.18], [1.06, 1.19, 35.99], [1.06, 9.65, 34.82], [2.52, 0.34, 32.6], [1.07, 9.67, 30.36], [1.07, 1.19, 29.15], [2.58, 0.34, 27.88], [5.46, 7.11, 39.41], [1.06, 7.96, 37.18], [5.46, 8.8, 35.99], [5.46, 7.11, 34.82], [1.06, 7.96, 32.6], [5.46, 7.11, 30.4], [5.45, 8.81, 29.22], [1.06, 7.94, 28.16], [4.0, 9.65, 39.41], [5.46, 0.34, 37.18], [3.99, 1.19, 35.99], [3.99, 9.65, 34.82], [5.45, 0.34, 32.6], [3.99, 9.65, 30.37], [4.0, 1.16, 29.2], [5.44, 0.31, 27.95], [2.53, 7.11, 39.41], [3.99, 7.96, 37.18], [2.53, 8.8, 35.99], [2.53, 7.11, 34.82], [3.99, 7.96, 32.6], [2.52, 7.11, 30.4], [2.54, 8.81, 29.21], [3.98, 7.9, 28.04], [1.07, 4.58, 39.41], [2.53, 5.42, 37.18], [1.06, 6.26, 35.99], [1.06, 4.57, 34.82], [2.52, 5.42, 32.6], [1.05, 4.58, 30.37], [1.05, 6.23, 29.22], [2.56, 5.46, 27.91], [5.47, 2.04, 39.41], [1.06, 2.88, 37.18], [5.46, 3.73, 35.99], [5.46, 2.03, 34.82], [1.06, 2.88, 32.6], [5.48, 2.02, 30.37], [5.46, 3.75, 29.21], [1.05, 2.95, 28.04], [4.0, 4.58, 39.41], [5.46, 5.42, 37.18], [3.99, 6.26, 35.99], [3.99, 4.57, 34.82], [5.45, 5.42, 32.6], [3.99, 4.58, 30.39], [3.99, 6.25, 29.29], [5.42, 5.46, 27.89], [2.53, 2.04, 39.41], [3.99, 2.88, 37.18], [2.53, 3.73, 35.99], [2.53, 2.03, 34.82], [3.99, 2.88, 32.6], [2.51, 2.01, 30.36], [2.5, 3.75, 29.23], [3.96, 2.88, 28.2]], "relaxed_positions_A": [[0.48, 2.33, 6.74], [1.73, 0.1, 6.9], [5.31, 4.64, 6.67], [3.47, 3.7, 7.73], [0.63, 8.07, 7.28], [4.93, 8.24, 8.2], [1.76, 3.04, 7.99], [3.65, 9.53, 8.59], [0.68, 4.42, 8.89], [4.81, 1.91, 9.04], [1.96, 6.72, 9.11], [1.62, 1.46, 9.31], [4.55, 6.75, 9.42], [2.48, 10.13, 10.16], [5.26, 5.14, 10.2], [1.67, 8.64, 11.04], [4.51, 3.64, 11.13], [4.89, 8.45, 11.42], [1.89, 3.33, 11.29], [3.77, 0.65, 11.56], [0.81, 5.74, 11.59], [4.65, 2.1, 12.44], [1.72, 7.18, 12.44], [3.44, 7.22, 13.27], [0.51, 2.15, 13.27], [2.03, 0.0, 13.55], [4.96, 5.08, 13.55], [3.44, 2.93, 13.83], [0.51, 8.01, 13.83], [4.65, 8.05, 14.67], [1.72, 2.97, 14.67], [3.75, 9.52, 15.51], [0.82, 4.44, 15.51], [4.85, 1.76, 15.79], [1.92, 6.83, 15.79], [1.6, 1.51, 16.06], [4.54, 6.59, 16.06], [2.43, 0.0, 16.9], [5.36, 5.08, 16.9], [1.6, 8.64, 17.74], [4.54, 3.56, 17.74], [4.85, 8.4, 18.02], [1.92, 3.32, 18.02], [3.75, 0.63, 18.3], [0.82, 5.71, 18.3], [4.65, 2.1, 19.14], [1.72, 7.18, 19.14], [3.44, 7.22, 19.98], [0.51, 2.15, 19.98], [2.03, 0.0, 20.25], [4.96, 5.08, 20.25], [3.44, 2.93, 20.53], [0.51, 8.01, 20.53], [4.64, 7.99, 21.41], [1.73, 3.02, 21.37], [3.56, 9.27, 22.33], [0.93, 4.52, 22.31], [4.96, 1.36, 22.41], [1.8, 7.0, 22.52], [1.71, 1.54, 22.64], [4.52, 6.38, 22.76], [2.31, 0.08, 23.76], [5.17, 4.76, 23.4], [0.78, 8.93, 23.96], [4.76, 3.17, 24.26], [4.47, 8.11, 24.81], [2.08, 3.23, 24.66], [4.1, 9.57, 26.95], [1.12, 4.64, 26.86], [4.98, 2.29, 26.01], [1.3, 9.54, 25.85], [4.0, 6.18, 26.75], [1.11, 9.67, 39.49], [2.56, 0.36, 37.25], [1.1, 1.2, 36.07], [1.1, 9.66, 34.89], [2.56, 0.36, 32.67], [1.11, 9.7, 30.41], [1.1, 1.21, 29.19], [2.61, 0.35, 27.95], [5.5, 7.13, 39.49], [1.1, 7.97, 37.25], [5.49, 8.82, 36.07], [5.49, 7.13, 34.89], [1.09, 7.97, 32.67], [5.5, 7.12, 30.44], [5.49, 8.82, 29.25], [1.1, 7.95, 28.22], [4.04, 9.67, 39.49], [5.5, 0.36, 37.25], [4.03, 1.2, 36.07], [4.03, 9.66, 34.89], [5.49, 0.36, 32.67], [4.03, 9.67, 30.42], [4.03, 1.18, 29.26], [5.47, 0.34, 28.02], [2.57, 7.13, 39.49], [4.03, 7.97, 37.25], [2.56, 8.82, 36.07], [2.56, 7.13, 34.89], [4.03, 7.97, 32.67], [2.56, 7.12, 30.44], [2.58, 8.83, 29.24], [4.04, 7.95, 28.09], [1.11, 4.59, 39.49], [2.56, 5.43, 37.25], [1.1, 6.28, 36.07], [1.1, 4.59, 34.89], [2.56, 5.43, 32.67], [1.09, 4.61, 30.4], [1.09, 6.25, 29.22], [2.61, 5.47, 27.9], [5.5, 2.05, 39.49], [1.1, 2.9, 37.25], [5.49, 3.74, 36.07], [5.49, 2.05, 34.89], [1.09, 2.9, 32.67], [5.51, 2.04, 30.43], [5.5, 3.78, 29.25], [1.08, 2.95, 28.06], [4.04, 4.59, 39.49], [5.5, 5.43, 37.25], [4.03, 6.28, 36.07], [4.03, 4.59, 34.89], [5.49, 5.43, 32.67], [4.02, 4.6, 30.44], [4.03, 6.27, 29.31], [5.45, 5.47, 27.89], [2.57, 2.05, 39.49], [4.03, 2.9, 37.25], [2.56, 3.74, 36.07], [2.56, 2.05, 34.89], [4.03, 2.9, 32.67], [2.54, 2.04, 30.42], [2.52, 3.78, 29.25], [4.0, 2.91, 28.28]], "largest_force_eV_per_A": 0.063}, "notes_on_the_results": {"known_limit": "No atom of BaZnO₂ moved so far in the joined cell, so that slab may have rearranged differently there, or not at all. Against measurements of liquid metals on crystals with a gap, this method's works of separation did worse than predicting no change. They are those of ideal, clean faces, and can be many times the measured ones, above all on diamond, SiC and nitrides.", "warnings": ["The slab of BaZnO₂ carries a field, by which its levels are put 0.17 eV lower at the interface than in its middle. The values are less sure for that.", "BaZnO₂'s bare levels, and so the dipole, are those of its partly filled plane, and may be far from a real surface's. So may the line-up, where the crystals hardly bond.", "The joined cell has rearranged, moving an atom of Zn in BaZnO₂ by 2.4 Å, and another search could end elsewhere.", "The crystals have begun to react or mix, and the values include that. These atoms have lost at least half of their shortest bonds to their own crystal, and are bonded to the other: 3 O of BaZnO₂ (from Zn to Ti) and 2 Zn of BaZnO₂ (from O to Ti).", "Alone, the slab of BaZnO₂ has rearranged, moving an atom of O by 3.4 Å, much as in the joined cell. Its bare levels are that slab's, and the work is measured against it."]}, "run_times": ["structure search with the learned potential PET-MAD and D3 (136 atoms): 526 s on 16 vCPUs (AMD EPYC).", "r²SCAN+rVV10 potentials and edges of a bulk crystal in our DFT code (12 atoms): 10 s on 16 vCPUs (Intel Xeon).", "HSE06 band edges of a bulk crystal in our DFT code (12 atoms): 13 s on 16 vCPUs (AMD EPYC).", "r²SCAN+rVV10 relaxation of a slab in our DFT code (136 atoms): 1,111 s on 16 vCPUs (Intel Xeon).", "r²SCAN+rVV10 single point of a slab in our DFT code, 7 runs (64 to 136 atoms): 132 to 623 s each on 16 vCPUs (AMD EPYC, Intel Xeon).", "r²SCAN+rVV10 relaxation of a slab in our DFT code, 6 runs (64 to 136 atoms): 85 to 626 s each on 16 vCPUs (AMD EPYC, Intel Xeon)."]}